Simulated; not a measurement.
{"property": "structure and energy of a dislocation's core", "host": "ZnS", "host_structure": "zinc-blende", "dislocation": "30° Shockley partial", "burgers_vector": "1/6⟨112⟩, 2.20 Å long", "line": "⟨110⟩", "glide_plane": "{111}", "form": "S core: shuffle set, without the glide set's core column; Zn core: another bonding, which relaxed from the start 'shuffle set, without the glide set's core column'", "series": "The 30° Shockley partial by host and by form, and the dislocations of ZnS.", "cell": "A periodic cell of 284 atoms, 7.6 Å long along the line, has two straight dislocations of opposite sign, joined by a ribbon of intrinsic stacking fault. Each lies 17 Å from the nearest other, and the cell was strained to cancel its mean stress, except along the line. The two cores are chemically unlike, and can carry opposite charges, which shifts each one's electrostatic potential.", "method": "Plane-wave PAW DFT, at 0 K, with no vibrations or spin–orbit coupling. Every run has a cutoff of 330 eV (the middle of its fade, and below the program's default for many elements) and Gaussian smearing of 0.01 eV. r²SCAN relaxed the structures, at its own lattice. The values in HSE06 and a dielectric-dependent r²SCAN hybrid (18.4% exact exchange, which is 1/ε∞ in r²SCAN) are single points on those. Each supercell's energy follows the DFT code's search for lower electronic states, magnetic ones included. Forces are under 0.005 eV/Å on a 1×1×2 k-mesh that is shifted by a quarter step. The final energies and bands are on Γ-centred meshes, of 1×1×6 in r²SCAN, and 1×1×4 in HSE06 and the dielectric-dependent r²SCAN hybrid.", "search": "Classical potentials, fitted to other crystals of this sort or to this one, relaxed 693 starts from elasticity, some after heating. DFT relaxed 3 of their low or well-known forms. The learned potential PET-MAD then relaxed 320 random leaps from the lowest, and DFT relaxed 2 of its other forms. Only neutral, stoichiometric cells of this period were tried.", "definition": "Energies are for each Å of one dislocation, as the mean of the two. The excess is over the same atoms in the perfect crystal, and depends on this cell. The core's energy is that less the array's anisotropic elastic energy and the fault's, such that a lone dipole of width d along x has 2 E_core + 2 K ln(d/b) + γd. So it depends on the choice of b as the core's radius. The excess volume is the cell's over the crystal's for the same atoms, at the crystal's length along the line. It includes the change that would cancel the relaxation's leftover stress, by linear elasticity. Forms are compared by the core's energy, with r²SCAN's elastic and fault energies in every method.", "known_errors": "This kind of calculation missed its check against measurements. Only 4 of 11 HSE06 level depths were within a factor of 1.5 (median error 61%), and those of partials in CdTe, ZnSe and GaN, which charge each other in these cells, were 680–850% too deep. r²SCAN matched 9 of 11 imaged forms, no better than guessing, missing AlN's edge and GaN's mixed core. Two spacings in CdTe were 1% and 11% too wide. Energies and bond lengths are unchecked. For the lowest forms of 12 partials and Lomer dislocations, a cell with 1.8 times the atoms changed the core's energy by 0.005 eV/Å (2%) on average, and the array's HSE06 gap by 0.05 eV (5%). Split and metallic cores can change several times as much. In 19 random cases, twice as many leaps from another seed found a lower form twice, by up to 0.015 eV/Å (4%), and once missed the first search's, by 0.07 eV/Å (12%). In 58 tests of r²SCAN, PBEsol and RPBE on small cells, these settings gave forces within 0.5% of those at 600 eV with the default cores.", "doubts": ["Some of these results are doubtful; see the notes after them."], "excess_energy_eV_per_ang": {"r²SCAN": 0.729, "HSE06": 0.758, "dielectric-dependent r²SCAN hybrid": 0.789}, "agreement": "They span 0.060 eV/Å, or 8% of their mean size.", "in_r²SCAN": {"core_energy_eV_per_ang": 0.56, "elastic_energy_eV_per_ang": 0.161, "prefactor_K_eV_per_ang": 0.091, "fault_energy_mJ_per_m2": 12, "excess_volume_ang3_per_ang": 3.1, "crystal": {"lattice_ang": {"a": 5.39}, "stiffness_GPa": {"C11": 107, "C12": 64, "C44": 50}}}, "forms": {"energy_over_r²SCAN's_lowest_form_eV_per_ang": {"glide set, unreconstructed": {"r²SCAN": 0.0, "HSE06": 0.0, "dielectric-dependent r²SCAN hybrid": 0.0}, "S core: shuffle set, without the glide set's core column; Zn core: another bonding, which relaxed from the start 'shuffle set, without the glide set's core column'": {"r²SCAN": 0.384, "HSE06": 0.426, "dielectric-dependent r²SCAN hybrid": 0.437}}, "agreement": "No method puts another form more than 0.005 eV/Å below r²SCAN's lowest.", "starts_that_gave_no_form_of_their_own": {"glide set, with its core atoms paired along the line": "It became like the form: glide set, unreconstructed."}}, "Kohn_Sham_levels": {"about": "In eV above the perfect crystal's valence edge, as the potential at the atoms farthest from the cores places it, and at the mesh's k-points. They include the shifts from the array's strain and its fault. Where has_gap is false, bands overlap or are partly filled. bands has up to four filled and four empty ones that reach into the gap (in a magnetic cell each is one spin's), each as its lowest and highest level, its filling, and at its end nearest mid-gap its shares within 2.3 bonds of the S core and the Zn core (where an even spread gives 0.11).", "r²SCAN": {"crystal's_gap": 2.71, "highest_filled_level": 0.55, "lowest_empty_level": 0.53, "has_gap": false, "sum_of_the_moments'_sizes_muB": 1.97}, "HSE06": {"crystal's_gap": 3.38, "highest_filled_level": 0.69, "lowest_empty_level": 0.89, "has_gap": true, "sum_of_the_moments'_sizes_muB": 1.92, "bands": [[-0.09, 0.37, 1.0, 0.8, 0.0], [0.45, 0.48, 1.0, 0.83, 0.0], [0.46, 0.63, 1.0, 0.91, 0.0], [0.64, 0.69, 1.0, 0.87, 0.0], [0.89, 0.91, 0.0, 0.89, 0.0], [0.93, 0.95, 0.0, 0.87, 0.0], [3.12, 3.35, 0.0, 0.0, 0.82], [3.12, 3.35, 0.0, 0.0, 0.82]]}, "dielectric-dependent r²SCAN hybrid": {"crystal's_gap": 3.95, "highest_filled_level": 0.7, "lowest_empty_level": 1.33, "has_gap": true, "sum_of_the_moments'_sizes_muB": 1.93}}, "structure_in_r²SCAN": {"about": "z is along the line, and y normal to {111}. The atoms nearest to a core are given as element, x, y and z in Å from its middle, and Löwdin charge in e (less the cell's mean). Atoms count as bonded within 1.2 times the crystal's bond, and like ones that share no unlike neighbour within 1.22 times their covalent radii's sum and 1.4 bonds (1.5 if both lack a neighbour). A core is named after the element of most of its oddly bonded atoms.", "cell_ang": [[20.33, -18.62, 0.98], [19.18, 18.62, -1.16], [0.0, 0.0, 7.62]], "S core": {"period_ang": 3.81, "in_7.62_ang_of_line": {"rings_of_3_4_5_or_7_atoms": {}, "atoms_without_their_four_usual_neighbours": {"S bonded to 3 Zn": 6}}, "shortest_and_longest_bonds_ang": {"Zn–S": [2.27, 2.4]}, "least_and_greatest_bond_angle_deg": [99, 119], "least_and_greatest_Voronoi_volume_percent_over_the_crystal's": [-3.7, 25.1], "electron's_potential_energy_around_it_over_the_far_atoms'_eV": 0.31, "atoms": ["S -1.78 -0.84 5.85 -1.07", "S -1.78 -0.84 2.04 -1.06", "S 1.89 -0.86 0.99 -1.07", "S 1.89 -0.86 4.80 -1.07", "S 0.04 2.12 1.51 -1.04", "S 0.04 2.12 5.32 -1.04", "Zn -2.87 -0.18 3.93 1.20", "Zn -2.87 -0.18 0.12 1.20", "Zn 2.98 -0.18 6.72 1.21", "Zn 2.98 -0.18 2.91 1.21", "Zn -0.97 2.86 7.24 1.21", "Zn -0.97 2.87 3.43 1.21", "Zn -1.57 -3.11 6.07 1.20", "Zn -1.57 -3.11 2.26 1.20", "Zn 1.77 -3.14 4.53 1.20", "Zn 1.77 -3.14 0.72 1.20", "Zn 2.16 2.91 1.30 1.20", "Zn 2.16 2.91 5.11 1.20", "S -3.18 2.15 3.65 -1.20", "S -3.18 2.15 7.46 -1.20", "S 3.27 2.16 7.00 -1.20", "S 3.27 2.16 3.19 -1.20", "S -0.45 -3.95 4.21 -1.19", "S -0.44 -3.95 0.40 -1.19"]}, "Zn core": {"period_ang": 7.62, "in_7.62_ang_of_line": {"rings_of_3_4_5_or_7_atoms": {"3": 1, "5": 5, "7": 1}, "atoms_without_their_four_usual_neighbours": {"Zn bonded to 3 S": 3, "Zn bonded to 3 S and 2 Zn": 3}}, "shortest_and_longest_bonds_ang": {"Zn–S": [2.24, 2.5], "Zn–Zn": [2.72, 2.8]}, "least_and_greatest_bond_angle_deg": [59, 157], "least_and_greatest_Voronoi_volume_percent_over_the_crystal's": [-2.9, 30.1], "electron's_potential_energy_around_it_over_the_far_atoms'_eV": -0.28, "atoms": ["Zn 1.14 0.79 0.06 0.91", "Zn -0.27 -1.53 0.45 0.94", "Zn -1.58 0.83 0.71 0.93", "Zn 2.15 1.16 3.75 1.16", "Zn -0.19 -2.60 4.27 1.16", "S 2.64 0.25 5.76 -1.20", "S 2.76 0.22 1.80 -1.21", "Zn -2.56 1.17 4.63 1.16", "S 0.80 -2.75 2.27 -1.20", "S 0.81 -2.77 6.26 -1.20", "S -3.05 0.25 2.63 -1.20", "S -3.16 0.23 6.58 -1.22", "S 1.42 3.16 7.22 -1.19", "S -2.29 -2.79 0.64 -1.21", "S 1.46 3.30 3.40 -1.20", "Zn 3.00 -2.06 5.90 1.20", "Zn 3.03 -2.08 2.13 1.20", "S -1.83 3.21 1.12 -1.20", "S -2.42 -2.89 4.45 -1.20", "S -1.88 3.32 4.94 -1.21", "Zn -3.42 -2.07 2.54 1.20", "Zn -3.44 -2.09 6.40 1.20", "Zn 0.37 4.05 5.31 1.20", "Zn 0.32 4.10 1.40 1.19"]}}, "notes_on_the_results": {"doubts": ["In r²SCAN this cell has little or no gap, so its energy and structure may depend on the few k-points along the line, and a hybrid's gap or moments there can be false."]}, "run_times": ["r²SCAN relaxations of a clean dipole's atoms and cell, in the DFT code, 4 runs (284 to 288 atoms): 592 to 8,760 s each on 16 vCPUs (AMD EPYC).", "r²SCAN single point of a clean dipole, with a search for lower electronic states, in the DFT code (284 atoms): 79 s on one H200.", "HSE06 single point of a clean dipole, with a search for lower electronic states, in the DFT code (284 atoms): 110 s on one H200.", "dielectric-dependent r²SCAN hybrid single point of a clean dipole, with a search for lower electronic states, in the DFT code (284 atoms): 188 s on one H200.", "r²SCAN relaxations of the stacking fault alone, in the DFT code (12 atoms): 56 s on 8 vCPUs (AMD EPYC).", "a search for other forms of the cores, with the learned potential PET-MAD, 2 runs (284 to 288 atoms): 390 to 683 s each on 16 vCPUs (AMD EPYC, Intel Xeon).", "r²SCAN single point of the perfect supercell, with a search for lower electronic states, in the DFT code (288 atoms): 19 s on one H100.", "HSE06 single point of the perfect supercell, with a search for lower electronic states, in the DFT code (288 atoms): 36 s on one H200.", "dielectric-dependent r²SCAN hybrid single point of the perfect supercell, with a search for lower electronic states, in the DFT code (288 atoms): 47 s on one H200."]}